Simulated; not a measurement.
{"material": "Fm-3m HfO₂(111) on C2/c BeP₂(11-1)", "family": "junctions of semiconductors and insulators", "design": {"substrate": "BeP2", "film": "HfO2 Fm-3m", "fit": 1}, "method": "One abrupt interface between two stoichiometric slabs in vacuum, at 0 K, with the film strained to the substrate. Indices are on the axes of each space group's standard setting. Each crystal was relaxed beforehand in r²SCAN+rVV10 in VASP. The learned potential PET-MAD ranked its faces and endings, and with D3 chose the arrangement, and but for magnetic metals and some other magnets set the film's thinning and inner displacements and each slab's far face, which DFT holds as they are. r²SCAN+rVV10 in our DFT code (PAW, 480 eV, dipole correction) relaxed up to 6 Å on each side of the interface, and the same atoms of each slab alone, for up to three pairs of endings. The values are those of the pair with the highest work of separation less the cost of its two cuts, which is the potential's less what the bare slabs gain in DFT. Band edges are those of the unstrained bulk crystals in HSE06, plus any spin–orbit shift from r²SCAN in VASP, lined up by the atoms' potentials in each slab's middle, and followed to the interface along any field there.", "check_against_measurements": {"summary": "The valence offsets were compared with published measurements on 103 pairs, whatever face was measured, and the conduction offsets on 40, many of them derived from measured gaps. They were 0.91 and 0.93 eV off (root mean square). Half of the valence offsets were within 0.38 eV, but 19 missed by over 1 eV, and the worst by 3.9 eV. Sorted afterwards, those with a face that is said to be made neutral by a partly filled plane, or with a warning of a field, did no better than predicting no change, and those with a gap of over 6 eV were about 1.2 eV off. The work and the dipole are unchecked. About a fifth of the library was added after this comparison: most of its magnets, ordered alloys and semimetals, every crystal of over 24 atoms, and those with Pr, Nd or a noble gas.", "properties": {"valence offset": {"bar": "missed, with a mean error in a change of 0.92 eV, against a bar of 0.35 and 1.76 for predicting no change", "least_change_taken_as_resolved": "0.95 eV"}, "conduction offset": {"bar": "missed, with a mean error in a change of 0.70 eV, against a bar of 0.35 and 1.42 for predicting no change", "least_change_taken_as_resolved": "0.95 eV"}}}, "known_limit": "Our DFT code often warns that a k-mesh, which is shifted off Γ, lacks the crystal's symmetry. For 107 bulk crystals with that warning, the HSE06 gaps were within 0.1 eV of VASP's. Its effect on the slabs is untested.", "warnings": ["Nothing tests how far the two crystals would react in time, or whether this interface could be grown. Other faces, endings or oxygen contents can give very different values."], "substrate": {"formula": "BeP2", "space_group": "C2/c", "lattice_lengths_A": [10.013, 10.014, 7.905], "face": "(11-1)", "cells_in_the_ending": 1, "outer_planes_before_relaxing": "Be₃P₃, BeP₅ at 0.8 Å, BeP₅ at 2.9 Å", "on_the_relaxed_bare_face": "each element's outermost atom lies at a depth of 0.0 Å for P and 0.6 Å for Be", "hse06_gap_eV": 1.55, "r2scan_rvv10_gap_without_spin_orbit_coupling_eV": 1.04, "spin_orbit_coupling_included": false, "bare_ionisation_energy_eV": 5.45, "bare_electron_affinity_eV": 3.91}, "film": {"formula": "HfO2", "space_group": "Fm-3m", "lattice_lengths_A": [5.038, 5.038, 5.038], "face": "(111)", "cells_in_the_ending": 1, "outer_planes_before_relaxing": "O, Hf at 0.7 Å, O at 1.5 Å, O at 2.9 Å", "on_the_relaxed_bare_face": "each element's outermost atom lies at a depth of 0.0 Å for O and 0.8 Å for Hf", "note": "The lattice lengths are the unstrained crystal's, and the bare levels the strained film's.", "hse06_gap_eV": 5.43, "r2scan_rvv10_gap_without_spin_orbit_coupling_eV": 4.29, "spin_orbit_coupling_included": true, "bare_ionisation_energy_eV": 7.9, "bare_electron_affinity_eV": 2.47}, "fit": "6 cells of HfO₂(111) on 1 of BeP₂(11-1), with [10-1] along [1-10], in 65.1 Å² and 222 atoms; the film is strained by −0.6% and −0.7% in the plane and +0.9% along its normal", "values": {"valence_offset_eV": -3.21, "conduction_offset_eV": 0.68, "work_of_separation_J_per_m2": 1.37, "shortest_distance_across_A": 1.59, "interface_dipole_eV": -0.76, "alignment": "straddling (type I), with the lower conduction edge in BeP₂ and the higher valence edge in BeP₂"}, "standard_errors": {}, "definitions": {"valence_offset_eV": "The film's valence edge less the substrate's.", "conduction_offset_eV": "The film's conduction edge less the substrate's.", "work_of_separation_J_per_m2": "The energy to part the interface into two relaxed slabs, with the film still strained.", "shortest_distance_across_A": "The shortest distance between an atom of the substrate and one of the film.", "interface_dipole_eV": "How far joining raises the film's levels against the substrate's, from where a common vacuum level puts them."}, "search": ["the learned potential PET-MAD, with D3's dispersion, relaxed 32 placings, and has a work of separation of 1.50 J/m² for this one", "BeP₂ ends, before relaxing and in one cell of its face, in Be₃P₃, BeP₅ at 0.8 Å, BeP₅ at 2.9 Å", "HfO₂ ends, before relaxing and in one cell of its face, in O, Hf at 0.7 Å, O at 1.5 Å, O at 2.9 Å"], "other_endings": [], "bonding": "shortest distance across 1.59 Å (O–Be, the film's atom first); contacts within 1.17 times their covalent radii and 0.7 Å of both atoms' shortest: O–Be 4.6 per nm² at 1.59–1.63 Å, Hf–P 4.6 per nm² at 2.66–2.85 Å", "structure": {"cell_A": [[7.081, 0.0, 0.0], [1.766, 9.193, 0.0], [0.0, 0.0, 56.0]], "symbols": "P Be P P Be Be P P P P P Be Be P P P P P Be Be P P Be P P Be P P Be Be P P P P P Be Be P P P P P Be Be P P Be P P Be P P Be Be P P P P P Be Be P P P P P Be Be P P Be P P Be P P Be Be P P P P P Be Be P P P P P Be Be P P Be P O Hf O O Hf O O Hf O O Hf O O Hf O O Hf O O Hf O O Hf O O Hf O O Hf O O Hf O O Hf O O Hf O O Hf O O Hf O O Hf O O Hf O O Hf O O Hf O O Hf O O Hf O O Hf O O Hf O O Hf O O Hf O O Hf O O Hf O O Hf O O Hf O O Hf O O Hf O O Hf O O Hf O O Hf O O Hf O O Hf O O Hf O O Hf O O Hf O O Hf O O Hf O O Hf O", "substrate_atoms": 96, "positions_from_the_learned_potential_A": [[7.11, 7.1, 6.74], [5.29, 4.13, 7.34], [3.47, 7.07, 6.73], [1.74, 4.03, 6.73], [3.5, 0.93, 7.43], [7.07, 0.93, 7.42], [3.48, 3.04, 7.64], [7.1, 3.03, 7.64], [7.05, 9.08, 7.65], [5.29, 6.18, 7.57], [3.51, 9.05, 7.63], [1.75, 6.04, 7.6], [5.3, 6.11, 9.73], [3.5, 3.06, 9.86], [1.75, 6.08, 9.76], [7.1, 3.02, 9.88], [7.09, 9.17, 9.89], [3.51, 9.16, 9.89], [5.28, 2.08, 10.51], [1.78, 2.05, 10.54], [5.31, 8.08, 10.57], [3.56, 5.12, 10.58], [1.76, 8.05, 10.58], [7.04, 5.1, 10.59], [5.34, 2.02, 12.69], [5.31, 8.22, 12.7], [1.73, 2.01, 12.7], [1.75, 8.18, 12.73], [3.51, 5.04, 12.76], [7.09, 5.03, 12.77], [3.56, 7.13, 13.41], [7.04, 7.11, 13.42], [5.29, 4.09, 13.44], [3.54, 1.02, 13.45], [1.77, 4.06, 13.46], [7.07, 0.97, 13.5], [3.54, 1.04, 15.57], [3.52, 7.14, 15.61], [7.07, 0.99, 15.61], [7.09, 7.11, 15.62], [5.34, 4.09, 15.64], [1.73, 4.07, 15.66], [5.28, 6.17, 16.29], [1.78, 6.16, 16.3], [3.54, 3.02, 16.34], [1.8, 0.0, 16.36], [7.07, 2.98, 16.37], [7.04, 9.18, 16.37], [5.34, 6.12, 18.47], [3.54, 3.13, 18.48], [1.73, 6.1, 18.48], [7.07, 3.08, 18.5], [3.51, 9.14, 18.54], [7.09, 9.12, 18.55], [1.79, 2.03, 19.19], [5.27, 2.01, 19.2], [5.29, 8.19, 19.22], [3.54, 5.11, 19.23], [1.78, 8.16, 19.24], [7.07, 5.07, 19.28], [3.54, 5.13, 21.34], [1.75, 2.04, 21.38], [7.07, 5.09, 21.39], [5.32, 2.01, 21.4], [5.34, 8.18, 21.42], [1.74, 8.17, 21.43], [3.52, 1.07, 22.07], [7.1, 1.06, 22.08], [3.54, 7.11, 22.12], [1.8, 4.1, 22.14], [7.07, 7.07, 22.14], [5.27, 4.08, 22.15], [3.58, 1.07, 24.28], [3.55, 7.23, 24.22], [7.04, 1.01, 24.3], [7.04, 7.26, 24.28], [1.74, 4.05, 24.3], [5.34, 4.02, 24.34], [1.77, 6.14, 24.83], [5.27, 6.1, 24.92], [3.52, 3.14, 25.06], [1.79, 0.01, 25.0], [7.11, 3.08, 25.06], [5.29, 0.05, 25.21], [3.57, 9.12, 27.11], [1.73, 6.14, 26.98], [5.26, 0.08, 27.41], [5.34, 6.05, 27.09], [3.52, 3.12, 27.29], [7.16, 3.07, 27.26], [3.46, 5.32, 27.96], [7.14, 5.25, 27.96], [1.81, 1.88, 27.89], [1.79, 8.11, 27.8], [5.36, 2.33, 28.19], [5.25, 8.02, 27.96], [7.0, 2.25, 49.27], [7.0, 4.29, 48.46], [1.68, 3.27, 47.71], [7.0, 4.29, 46.31], [1.69, 3.27, 45.56], [7.0, 2.25, 44.82], [1.69, 3.26, 43.35], [7.0, 2.24, 42.61], [7.0, 4.29, 41.87], [7.0, 2.24, 40.42], [7.0, 4.29, 39.68], [1.69, 3.27, 38.94], [7.0, 4.29, 37.48], [1.69, 3.27, 36.74], [7.0, 2.24, 36.0], [1.69, 3.15, 34.42], [7.02, 2.21, 33.81], [7.03, 4.42, 33.04], [6.9, 2.32, 31.72], [7.04, 4.25, 30.96], [1.69, 3.33, 30.3], [6.99, 8.37, 49.27], [5.23, 1.23, 48.46], [7.0, 0.2, 47.71], [5.23, 1.22, 46.31], [7.0, 0.2, 45.56], [6.99, 8.37, 44.82], [7.0, 0.2, 43.35], [7.0, 8.37, 42.61], [5.23, 1.22, 41.87], [7.0, 8.37, 40.42], [5.23, 1.22, 39.68], [7.0, 0.2, 38.94], [5.23, 1.22, 37.48], [7.0, 0.2, 36.74], [7.0, 8.37, 36.0], [7.07, 0.29, 34.55], [6.99, 8.31, 33.93], [5.21, 0.93, 32.94], [7.08, 7.99, 31.08], [5.28, 1.08, 30.89], [0.06, 0.27, 30.24], [5.22, 5.31, 49.27], [5.23, 7.36, 48.46], [6.99, 6.33, 47.71], [5.23, 7.35, 46.31], [7.0, 6.33, 45.56], [5.23, 5.31, 44.82], [7.0, 6.33, 43.35], [5.23, 5.31, 42.61], [5.23, 7.35, 41.87], [5.23, 5.31, 40.42], [5.23, 7.35, 39.68], [7.0, 6.33, 38.94], [5.23, 7.35, 37.48], [7.0, 6.33, 36.74], [5.23, 5.31, 36.0], [6.93, 6.3, 34.61], [5.23, 5.33, 33.84], [5.33, 7.39, 32.96], [5.22, 5.27, 31.4], [5.2, 7.31, 30.69], [7.18, 5.71, 29.48], [3.45, 2.25, 49.27], [3.46, 4.29, 48.46], [5.23, 3.27, 47.71], [3.46, 4.29, 46.31], [5.23, 3.27, 45.56], [3.46, 2.25, 44.82], [5.23, 3.26, 43.35], [3.46, 2.24, 42.61], [3.46, 4.29, 41.87], [3.46, 2.24, 40.42], [3.46, 4.29, 39.68], [5.23, 3.27, 38.94], [3.46, 4.29, 37.48], [5.23, 3.27, 36.74], [3.46, 2.24, 36.0], [5.23, 3.2, 34.38], [3.45, 2.17, 33.77], [3.4, 4.43, 33.08], [3.7, 2.43, 31.65], [3.34, 4.35, 31.02], [5.43, 2.79, 29.68], [3.45, 8.37, 49.27], [1.69, 1.23, 48.46], [3.46, 0.2, 47.71], [1.69, 1.22, 46.31], [3.46, 0.2, 45.56], [3.45, 8.37, 44.82], [3.46, 0.2, 43.35], [3.45, 8.37, 42.61], [1.69, 1.22, 41.87], [3.46, 8.37, 40.42], [1.69, 1.22, 39.68], [3.46, 0.2, 38.94], [1.69, 1.22, 37.48], [3.46, 0.2, 36.74], [3.45, 8.37, 36.0], [3.42, 0.22, 34.56], [3.44, 8.33, 33.81], [1.77, 1.05, 32.82], [3.38, 7.72, 31.4], [1.7, 1.34, 30.77], [3.38, 0.25, 30.41], [1.68, 5.31, 49.27], [1.69, 7.36, 48.46], [3.45, 6.33, 47.71], [1.68, 7.35, 46.31], [3.46, 6.33, 45.56], [1.69, 5.31, 44.82], [3.46, 6.33, 43.35], [1.69, 5.31, 42.61], [1.68, 7.35, 41.87], [1.69, 5.31, 40.42], [1.69, 7.35, 39.68], [3.46, 6.33, 38.94], [1.69, 7.35, 37.48], [3.46, 6.33, 36.74], [1.69, 5.31, 36.0], [3.53, 6.37, 34.54], [1.67, 5.41, 33.82], [1.63, 7.4, 33.27], [1.66, 5.49, 31.56], [1.73, 7.27, 30.33], [3.37, 5.78, 29.49]], "relaxed_positions_A": [[7.11, 7.1, 6.74], [5.29, 4.13, 7.34], [3.47, 7.07, 6.73], [1.74, 4.03, 6.73], [3.5, 0.93, 7.43], [7.07, 0.93, 7.42], [3.48, 3.04, 7.64], [7.1, 3.03, 7.64], [7.05, 9.08, 7.65], [5.29, 6.18, 7.57], [3.51, 9.05, 7.63], [1.75, 6.04, 7.6], [5.3, 6.11, 9.73], [3.5, 3.06, 9.86], [1.75, 6.08, 9.76], [7.1, 3.02, 9.88], [7.09, 9.17, 9.89], [3.51, 9.16, 9.89], [5.28, 2.08, 10.51], [1.78, 2.05, 10.54], [5.31, 8.08, 10.57], [3.56, 5.12, 10.58], [1.76, 8.05, 10.58], [7.04, 5.1, 10.59], [5.34, 2.02, 12.69], [5.31, 8.22, 12.7], [1.73, 2.01, 12.7], [1.75, 8.18, 12.73], [3.51, 5.04, 12.76], [7.09, 5.03, 12.77], [3.56, 7.13, 13.41], [7.04, 7.11, 13.42], [5.29, 4.09, 13.44], [3.54, 1.02, 13.45], [1.77, 4.06, 13.46], [7.07, 0.97, 13.5], [3.54, 1.04, 15.57], [3.52, 7.14, 15.61], [7.07, 0.99, 15.61], [7.09, 7.11, 15.62], [5.34, 4.09, 15.64], [1.73, 4.07, 15.66], [5.28, 6.17, 16.29], [1.78, 6.16, 16.3], [3.54, 3.02, 16.34], [1.8, 0.0, 16.36], [7.07, 2.98, 16.37], [7.04, 9.18, 16.37], [5.34, 6.12, 18.47], [3.54, 3.13, 18.48], [1.73, 6.1, 18.48], [7.07, 3.08, 18.5], [3.51, 9.14, 18.54], [7.09, 9.12, 18.55], [1.79, 2.03, 19.19], [5.27, 2.01, 19.2], [5.29, 8.19, 19.22], [3.54, 5.11, 19.23], [1.78, 8.16, 19.24], [7.07, 5.07, 19.28], [3.54, 5.13, 21.34], [1.75, 2.04, 21.38], [7.07, 5.09, 21.39], [5.32, 2.01, 21.4], [5.34, 8.18, 21.42], [1.74, 8.17, 21.43], [3.52, 1.07, 22.07], [7.1, 1.06, 22.08], [3.54, 7.11, 22.12], [1.8, 4.1, 22.14], [7.07, 7.07, 22.14], [5.27, 4.08, 22.15], [3.59, 1.05, 24.29], [3.54, 7.23, 24.22], [7.03, 1.01, 24.29], [7.05, 7.24, 24.29], [1.75, 4.03, 24.3], [5.34, 4.01, 24.33], [1.79, 6.12, 24.85], [5.27, 6.09, 24.88], [3.52, 3.13, 25.07], [1.78, -0.0, 24.99], [7.11, 3.08, 25.05], [5.29, 0.03, 25.21], [3.56, 9.13, 27.09], [1.73, 6.11, 27.01], [5.28, 0.07, 27.44], [5.32, 6.03, 27.05], [3.53, 3.11, 27.3], [7.15, 3.07, 27.26], [3.47, 5.33, 27.95], [7.11, 5.26, 27.94], [1.8, 1.87, 27.89], [1.81, 8.09, 27.84], [5.35, 2.34, 28.18], [5.24, 8.02, 27.91], [7.0, 2.22, 49.22], [7.01, 4.27, 48.41], [1.69, 3.24, 47.67], [7.0, 4.26, 46.26], [1.7, 3.24, 45.51], [7.0, 2.22, 44.77], [1.69, 3.24, 43.3], [7.0, 2.22, 42.56], [7.0, 4.26, 41.82], [7.0, 2.22, 40.37], [7.0, 4.26, 39.63], [1.69, 3.24, 38.89], [7.0, 4.26, 37.43], [1.69, 3.24, 36.69], [7.0, 2.22, 35.95], [1.69, 3.12, 34.41], [7.03, 2.18, 33.74], [7.04, 4.38, 33.01], [6.89, 2.29, 31.69], [7.0, 4.23, 30.9], [1.68, 3.34, 30.29], [7.0, 8.35, 49.22], [5.24, 1.2, 48.41], [7.0, 0.18, 47.67], [5.23, 1.2, 46.26], [7.01, 0.18, 45.51], [7.0, 8.35, 44.77], [7.01, 0.17, 43.3], [7.0, 8.35, 42.56], [5.23, 1.2, 41.82], [7.0, 8.35, 40.37], [5.23, 1.2, 39.63], [7.01, 0.18, 38.89], [5.24, 1.2, 37.43], [7.01, 0.17, 36.69], [7.0, 8.35, 35.95], [7.06, 0.26, 34.52], [6.99, 8.29, 33.86], [5.19, 0.91, 32.89], [7.04, 7.95, 31.07], [5.27, 1.06, 30.84], [0.07, 0.23, 30.3], [5.23, 5.28, 49.22], [5.23, 7.33, 48.41], [7.0, 6.31, 47.67], [5.23, 7.33, 46.26], [7.01, 6.31, 45.51], [5.23, 5.28, 44.77], [7.0, 6.3, 43.3], [5.23, 5.28, 42.56], [5.23, 7.32, 41.82], [5.23, 5.28, 40.37], [5.23, 7.32, 39.63], [7.0, 6.3, 38.89], [5.23, 7.32, 37.43], [7.0, 6.3, 36.69], [5.23, 5.28, 35.95], [6.96, 6.27, 34.58], [5.24, 5.33, 33.73], [5.32, 7.36, 33.02], [5.22, 5.27, 31.46], [5.21, 7.27, 30.51], [7.06, 5.73, 29.49], [3.46, 2.22, 49.22], [3.47, 4.27, 48.41], [5.23, 3.24, 47.67], [3.46, 4.26, 46.26], [5.24, 3.24, 45.51], [3.46, 2.22, 44.77], [5.23, 3.24, 43.3], [3.46, 2.22, 42.56], [3.46, 4.26, 41.82], [3.46, 2.22, 40.37], [3.46, 4.26, 39.63], [5.23, 3.24, 38.89], [3.46, 4.26, 37.43], [5.23, 3.24, 36.69], [3.46, 2.22, 35.95], [5.24, 3.15, 34.36], [3.46, 2.16, 33.7], [3.4, 4.37, 33.05], [3.68, 2.4, 31.59], [3.34, 4.34, 30.97], [5.45, 2.82, 29.69], [3.46, 8.35, 49.22], [1.7, 1.2, 48.41], [3.46, 0.18, 47.67], [1.69, 1.2, 46.26], [3.47, 0.18, 45.51], [3.46, 8.35, 44.77], [3.47, 0.17, 43.3], [3.46, 8.35, 42.56], [1.69, 1.2, 41.82], [3.46, 8.35, 40.37], [1.69, 1.2, 39.63], [3.46, 0.18, 38.89], [1.69, 1.2, 37.43], [3.47, 0.17, 36.69], [3.46, 8.35, 35.95], [3.42, 0.21, 34.54], [3.47, 8.3, 33.69], [1.77, 1.04, 32.78], [3.44, 7.68, 31.41], [1.71, 1.34, 30.69], [3.37, 0.22, 30.37], [1.69, 5.28, 49.22], [1.69, 7.33, 48.41], [3.46, 6.31, 47.67], [1.69, 7.33, 46.26], [3.47, 6.31, 45.51], [1.69, 5.28, 44.77], [3.46, 6.3, 43.3], [1.69, 5.28, 42.56], [1.69, 7.32, 41.82], [1.69, 5.28, 40.37], [1.69, 7.32, 39.63], [3.46, 6.3, 38.89], [1.69, 7.32, 37.43], [3.46, 6.3, 36.69], [1.69, 5.28, 35.95], [3.51, 6.33, 34.5], [1.67, 5.39, 33.75], [1.63, 7.39, 33.2], [1.66, 5.47, 31.54], [1.73, 7.28, 30.38], [3.45, 5.81, 29.5]], "largest_force_eV_per_A": 0.075}, "run_times": ["structure search with the learned potential PET-MAD and D3 (222 atoms): 527 s on 16 vCPUs (Intel Xeon).", "r²SCAN+rVV10 potentials and edges of a bulk crystal in our DFT code, 2 runs (3 to 24 atoms): 6 to 7 s each on 16 vCPUs (AMD EPYC, Intel Xeon).", "HSE06 band edges of a bulk crystal in our DFT code, 2 runs (3 to 24 atoms): 8 to 12 s each on 16 vCPUs (AMD EPYC, Intel Xeon).", "r²SCAN+rVV10 relaxation of a slab in our DFT code, 3 runs (96 to 222 atoms): 41 to 1,099 s each on 16 vCPUs (Intel Xeon).", "r²SCAN+rVV10 single point of a slab in our DFT code, 3 runs (96 to 222 atoms): 33 to 286 s each on 16 vCPUs (AMD EPYC, Intel Xeon)."]}